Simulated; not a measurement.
{"series": "Wet etching by HF₂⁻, with 3 further water molecules: MF₃–NHM(OH)₃", "what_changes": "the element M", "about": "These values are gathered from the members' own records, and the series may have further members that aren't given here. A pair of members is compared in the methods that have both. The methods disagree on it if two put it in opposite orders, each by more than any stated margin, and it's otherwise too close to tell if one is within that margin. Signs are counted likewise. A percentage is null where the mean size is within the margin. Agreement between methods doesn't show that they're right.", "quantities": [{"quantity": "the free-energy barrier at 25 °C, in kJ/mol, as the largest rise from the separate reactants, their complex or an intermediate", "methods_and_checks": ["Each cluster is a free molecule, whose name gives the bond that breaks after a dash, or as atoms 1 and 2 of its SMILES, and one step's rate isn't a film's etch rate. The functionals' values are def2-TZVPD single points by PySCF 2.15.1, in SMD water unless another continuum is named, on B3LYP-D4's structures, which a learned potential proposed, and with B3LYP-D4's vibrations. Any CCSD(T) is Psi4 1.11's DLPNO, with MP2's correction to the basis limit and ωB97M-V's solvation. The separate reactants are the cluster alone, and the etchant with its waters, each at 1 mol/L but for water, which is pure. Every method's barrier is along the path whose top is the lowest found by ωB97M-V, though it may start from a minimum beside that path, and every method's highest free energy is on that same path, which needn't be the lowest by the other methods. These calculations missed their check against measurements. ωB97M-V's barriers are 13 kJ/mol (17%) off on average for molecules in water, and order 49 of 53 clearly different pairs rightly, but its differences are about as far off as the measured ones are large. Against films' etch rates it's 27 kJ/mol (30%) off for Si, Ge and their compounds, and 44 (54%) too low for metals' oxides. It orders only 24 of 35 clear pairs of films rightly, and wrongly makes nitride faster than silica in dilute HF, and Ge slower than Si in H₂O₂.", {"for": ["SnF₃–NHSn(OH)₃", "TiF₃–NHTi(OH)₃", "ZrF₃–NHZr(OH)₃", "HfF₃–NHHf(OH)₃"], "about": "A metal starts with at most four neighbours here, fewer than it has in many solids, and so may react far more easily than its film. Its levels include its uptake of water, which is taken to be fast, so they aren't like for like with a nonmetal's. It can take up only the case's own few waters, which it shares with any second metal, so it may still have too few."}], "members": [{"member": "SiF₃–NHSi(OH)₃", "note": "Associative. Its record lists a doubt.", "ωB97M-V": 29.0, "PBE0-D3(BJ)": 22.4, "r²SCAN-D4": 24.2, "LC-ωPBE-D3(BJ)": 31.0, "ωB97M-V in C-PCM": 29.7}, {"member": "GeF₃–NHGe(OH)₃", "note": "Associative.", "ωB97M-V": 48.1, "PBE0-D3(BJ)": 48.1, "r²SCAN-D4": 53.7, "LC-ωPBE-D3(BJ)": 51.0, "ωB97M-V in C-PCM": 40.0}, {"member": "SnF₃–NHSn(OH)₃", "note": "Binding first.", "ωB97M-V": 109.2, "PBE0-D3(BJ)": 117.9, "r²SCAN-D4": 110.4, "LC-ωPBE-D3(BJ)": 116.9, "ωB97M-V in C-PCM": 105.5}, {"member": "TiF₃–NHTi(OH)₃", "note": "Binding first.", "ωB97M-V": 49.2, "PBE0-D3(BJ)": 45.8, "r²SCAN-D4": 39.4, "LC-ωPBE-D3(BJ)": 57.4, "ωB97M-V in C-PCM": 49.2}, {"member": "ZrF₃–NHZr(OH)₃", "note": "Binding first.", "ωB97M-V": 60.7, "PBE0-D3(BJ)": 63.2, "r²SCAN-D4": 58.0, "LC-ωPBE-D3(BJ)": 65.2, "ωB97M-V in C-PCM": 58.3}, {"member": "HfF₃–NHHf(OH)₃", "note": "Binding first.", "ωB97M-V": 66.3, "PBE0-D3(BJ)": 71.0, "r²SCAN-D4": 63.7, "LC-ωPBE-D3(BJ)": 72.3, "ωB97M-V in C-PCM": 69.5}], "agreement": {"margin": 4.0, "all methods": {"on_each_member's_sign": {"agree": 6, "disagree": 0}, "on_each_pair's_order": {"agree": 14, "disagree": 1}}, "PBE0-D3(BJ) against ωB97M-V": {"on_each_member's_sign": {"agree": 6, "disagree": 0}, "on_each_pair's_order": {"agree": 14, "disagree": 0, "too_close_to_tell": 1}, "mean_difference": 0.983, "mean_absolute_difference_as_percent_of_the_mean_size": 7.1, "mean_absolute_difference_in_changes_between_members_as_percent_of_their_mean_size": 22.1}, "r²SCAN-D4 against ωB97M-V": {"on_each_member's_sign": {"agree": 6, "disagree": 0}, "on_each_pair's_order": {"agree": 14, "disagree": 0, "too_close_to_tell": 1}, "mean_difference": -2.18, "mean_absolute_difference_as_percent_of_the_mean_size": 7.4, "mean_absolute_difference_in_changes_between_members_as_percent_of_their_mean_size": 20.4}, "LC-ωPBE-D3(BJ) against ωB97M-V": {"on_each_member's_sign": {"agree": 6, "disagree": 0}, "on_each_pair's_order": {"agree": 14, "disagree": 0, "too_close_to_tell": 1}, "mean_difference": 5.22, "mean_absolute_difference_as_percent_of_the_mean_size": 8.6, "mean_absolute_difference_in_changes_between_members_as_percent_of_their_mean_size": 10.0}, "ωB97M-V in C-PCM against ωB97M-V": {"on_each_member's_sign": {"agree": 6, "disagree": 0}, "on_each_pair's_order": {"agree": 14, "disagree": 0, "too_close_to_tell": 1}, "mean_difference": -1.72, "mean_absolute_difference_as_percent_of_the_mean_size": 5.0, "mean_absolute_difference_in_changes_between_members_as_percent_of_their_mean_size": 15.4}}}, {"quantity": "the path's highest free energy above the separate reactants at 25 °C, in kJ/mol", "methods_and_checks": ["Each cluster is a free molecule, whose name gives the bond that breaks after a dash, or as atoms 1 and 2 of its SMILES, and one step's rate isn't a film's etch rate. The functionals' values are def2-TZVPD single points by PySCF 2.15.1, in SMD water unless another continuum is named, on B3LYP-D4's structures, which a learned potential proposed, and with B3LYP-D4's vibrations. Any CCSD(T) is Psi4 1.11's DLPNO, with MP2's correction to the basis limit and ωB97M-V's solvation. The separate reactants are the cluster alone, and the etchant with its waters, each at 1 mol/L but for water, which is pure. Every method's barrier is along the path whose top is the lowest found by ωB97M-V, though it may start from a minimum beside that path, and every method's highest free energy is on that same path, which needn't be the lowest by the other methods. These calculations missed their check against measurements. ωB97M-V's barriers are 13 kJ/mol (17%) off on average for molecules in water, and order 49 of 53 clearly different pairs rightly, but its differences are about as far off as the measured ones are large. Against films' etch rates it's 27 kJ/mol (30%) off for Si, Ge and their compounds, and 44 (54%) too low for metals' oxides. It orders only 24 of 35 clear pairs of films rightly, and wrongly makes nitride faster than silica in dilute HF, and Ge slower than Si in H₂O₂.", {"for": ["SnF₃–NHSn(OH)₃", "TiF₃–NHTi(OH)₃", "ZrF₃–NHZr(OH)₃", "HfF₃–NHHf(OH)₃"], "about": "A metal starts with at most four neighbours here, fewer than it has in many solids, and so may react far more easily than its film. Its levels include its uptake of water, which is taken to be fast, so they aren't like for like with a nonmetal's. It can take up only the case's own few waters, which it shares with any second metal, so it may still have too few."}], "members": [{"member": "SiF₃–NHSi(OH)₃", "ωB97M-V": 29.0, "PBE0-D3(BJ)": 21.6, "r²SCAN-D4": 17.8, "LC-ωPBE-D3(BJ)": 31.0, "ωB97M-V in C-PCM": 22.4}, {"member": "GeF₃–NHGe(OH)₃", "ωB97M-V": 22.6, "PBE0-D3(BJ)": 20.4, "r²SCAN-D4": 10.7, "LC-ωPBE-D3(BJ)": 31.2, "ωB97M-V in C-PCM": 18.9}, {"member": "SnF₃–NHSn(OH)₃", "ωB97M-V": -113.3, "PBE0-D3(BJ)": -83.8, "r²SCAN-D4": -131.5, "LC-ωPBE-D3(BJ)": -95.2, "ωB97M-V in C-PCM": -140.3}, {"member": "TiF₃–NHTi(OH)₃", "ωB97M-V": -44.4, "PBE0-D3(BJ)": -20.6, "r²SCAN-D4": -48.7, "LC-ωPBE-D3(BJ)": -34.2, "ωB97M-V in C-PCM": -49.1}, {"member": "ZrF₃–NHZr(OH)₃", "ωB97M-V": -115.8, "PBE0-D3(BJ)": -94.6, "r²SCAN-D4": -118.4, "LC-ωPBE-D3(BJ)": -116.9, "ωB97M-V in C-PCM": -157.5}, {"member": "HfF₃–NHHf(OH)₃", "ωB97M-V": -133.9, "PBE0-D3(BJ)": -111.9, "r²SCAN-D4": -135.8, "LC-ωPBE-D3(BJ)": -135.0, "ωB97M-V in C-PCM": -179.3}], "agreement": {"margin": 4.0, "all methods": {"on_each_member's_sign": {"agree": 6, "disagree": 0}, "on_each_pair's_order": {"agree": 13, "disagree": 1, "too_close_to_tell": 1}}, "PBE0-D3(BJ) against ωB97M-V": {"on_each_member's_sign": {"agree": 6, "disagree": 0}, "on_each_pair's_order": {"agree": 13, "disagree": 0, "too_close_to_tell": 2}, "mean_difference": 14.5, "mean_absolute_difference_as_percent_of_the_mean_size": 23.1, "mean_absolute_difference_in_changes_between_members_as_percent_of_their_mean_size": 20.3}, "r²SCAN-D4 against ωB97M-V": {"on_each_member's_sign": {"agree": 6, "disagree": 0}, "on_each_pair's_order": {"agree": 14, "disagree": 0, "too_close_to_tell": 1}, "mean_difference": -8.35, "mean_absolute_difference_as_percent_of_the_mean_size": 10.9, "mean_absolute_difference_in_changes_between_members_as_percent_of_their_mean_size": 9.0}, "LC-ωPBE-D3(BJ) against ωB97M-V": {"on_each_member's_sign": {"agree": 6, "disagree": 0}, "on_each_pair's_order": {"agree": 13, "disagree": 0, "too_close_to_tell": 2}, "mean_difference": 6.12, "mean_absolute_difference_as_percent_of_the_mean_size": 9.0, "mean_absolute_difference_in_changes_between_members_as_percent_of_their_mean_size": 10.5}, "ωB97M-V in C-PCM against ωB97M-V": {"on_each_member's_sign": {"agree": 6, "disagree": 0}, "on_each_pair's_order": {"agree": 13, "disagree": 0, "too_close_to_tell": 2}, "mean_difference": -21.5, "mean_absolute_difference_as_percent_of_the_mean_size": 28.1, "mean_absolute_difference_in_changes_between_members_as_percent_of_their_mean_size": 26.2}}}]}